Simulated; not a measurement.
{"formula": "Fr2LiSbCl6", "space_group": "Fm-3m", "property": "effective masses", "method": {"name": "r²SCAN+rVV10 without spin–orbit coupling or phonons, as the bare bands' conductivity masses, averaged over each edge's carriers at 300 K", "program": "The DFT code and BoltzTraP2 26.3.1", "known_error": "In our tests against HSE06 with spin–orbit coupling, r²SCAN's mean masses were 8% off for the electrons of 12 semiconductors and 13% off for the holes of nine, which were mostly too light."}, "notes": ["The distance to the next band is the least at one k-point, among the states within 0.1 eV of the edge.", "Spin–orbit coupling on its heavy atoms can change the masses markedly.", "The remaining notes are on the crystal's structure and ground state.", "Nearly all the compounds of Fr from which the hull is built are copies of like elements' compounds, so a missing competing phase is likelier than usual.", "The gap of a halide in r²SCAN+rVV10 is typically 25 to 35% too narrow, by our tests.", "With spin–orbit coupling a gap in r²SCAN+rVV10 is usually too narrow, so it needn't be nearer the real one than the gap without."], "caution": "Some of these results are doubtful; see the notes after them.", "values": {"electron_mass_mₑ": 0.74, "electron_density_of_states_mass_mₑ": 2.2, "effective_density_of_conduction_states_at_300_K_per_cm3": 8.3e+19, "conduction_bottom_at": "L", "distance_to_the_next_conduction_band_eV": 0.43, "hole_mass_mₑ": 1.5, "hole_density_of_states_mass_mₑ": 5.7, "effective_density_of_valence_states_at_300_K_per_cm3": 3.4e+20, "valence_top_at": "X", "distance_to_the_next_valence_band_eV": 1.13}, "structure": {"cell": {"a": 10.491}, "sites": [["Fr", "8c", 0.25, 0.25, 0.25], ["Li", "4a", 0, 0, 0], ["Sb", "4b", 0.5, 0.5, 0.5], ["Cl", "24e", 0.2471, 0, 0]], "relaxed_in": "r²SCAN+rVV10", "starting_structure": "a guess, made by putting other elements into another crystal's structure, with its cell estimated from like compounds, by learned potentials and a fit to DFT's volumes"}, "ground_state": {"method": "r²SCAN+rVV10", "program": "dft", "energy_above_hull_meV_per_atom": 1, "magnetic_order": "none"}, "notes_on_the_results": {"notes": ["With spin–orbit coupling the conduction bottom is at Γ, so the electrons' masses may differ from these."]}, "run_times": {"this_property": ["r²SCAN+rVV10 single point with band energies (10 atoms, 3×3×3 k-mesh, bands at 16 k-points): 15 s on 4 vCPUs (Intel Xeon).", "r²SCAN+rVV10 single point with band energies, 4 runs (10 atoms, 3×3×3 k-mesh): from 7 s (bands at 96 k-points) to 53 s (bands at 320 k-points) on 16 vCPUs, summing to 96 s.", "BoltzTraP2, band interpolation and Boltzmann transport (10 atoms, 4 bands, 313 irreducible k-points): 6 s on 4 vCPUs (Intel Xeon).", "Together these used 27 vCPU-minutes."]}}